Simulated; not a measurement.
{"formula": "Ra2VS4", "space_group": "P2_1/m", "property": "altermagnetism and spin splitting", "method": {"name": "r²SCAN+rVV10", "program": "dft", "known_error": "Its classing of a given order agreed with a second analysis for all 137 antiferromagnets in our tests, so it is as sure as the calculated order and structure."}, "notes": ["These values belong to the calculated collinear order, which may well not be the real one, and another order would have others.", "In the calculated order, spins are opposed in half of the V–V pairs at 5.84 Å and in half at 5.99 Å. The real crystal's pattern can be another.", "The values leave out spin–orbit coupling.", "The remaining notes are on the crystal's structure and ground state.", "Nearly all the compounds of Ra from which the hull is built are copies of like elements' compounds, so a missing competing phase is likelier than usual.", "Without a U, the gap in r²SCAN+rVV10 of a compound with moments on an open d shell can be several times too narrow.", "r²SCAN+rVV10 can choose the wrong magnetic order, or give one to a crystal that really has none."], "values": {"is_altermagnet": false, "largest_spin_moment_within_a_sphere_μB": 0.85}, "structure": {"cell": {"a": 6.748, "b": 6.761, "c": 9.306, "beta": 109.95}, "sites": [["Ra", "2e", 0.1792, 0.25, 0.4099], ["Ra", "2e", 0.2963, 0.25, 0.9681], ["V", "2e", 0.6906, 0.25, 0.7786], ["S", "2e", 0.8464, 0.25, 0.033], ["S", "2e", 0.9138, 0.25, 0.6509], ["S", "4f", 0.524, 0.0027, 0.285]], "relaxed_in": "r²SCAN+rVV10", "starting_structure": "a guess, made by putting other elements into another crystal's structure, with its cell estimated from like compounds, by learned potentials and a fit to DFT's volumes"}, "ground_state": {"method": "r²SCAN+rVV10", "program": "dft", "energy_above_hull_meV_per_atom": 0, "magnetic_order": "antiferromagnetic"}, "notes_on_the_results": {"notes": ["It isn't an altermagnet, since a translation takes one spin's atoms to the other's, which makes the two spins' bands the same at every k-point. None of the orders that were searched is one."]}}